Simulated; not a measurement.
{"material": "amorphous Si₇₁Al₂₉ oxynitride with 37% N", "family": "silicate, aluminate and oxynitride glasses", "design": {"Al": 29, "Mg": 0, "Sr": 0, "La": 0, "Y": 0, "Sc": 0, "Ta": 0, "Ti": 0, "nitrogen": 37}, "nominal_atomic_percent": {"Si": 27.68, "Al": 11.3, "O": 38.44, "N": 22.58}, "method": "One small cell of this glass, which a learned potential quenched from the melt. r²SCAN in the DFT code relaxed the atoms without spin, in a cell whose volume the potential had set, and HSE06 was run on the result. A gap lies between a cell's highest filled and lowest empty levels at Γ, so tail and defect states count. The formation energy is from the elements' crystals and O₂ and N₂ molecules, with no correction. The quench is many orders of magnitude faster than any real melt's, and the glass has no hydrogen or pores, so a deposited film may be denser or lighter. This composition may crystallise, unmix or lose nitrogen when it is really melted.", "check_against_measurements": "None of these values has been checked against measurements.", "atoms_in_the_cell": {"Al": 9, "N": 17, "O": 30, "Si": 21}, "shows_crystalline_order": false, "formation_energy_ev_per_atom": -2.177, "r2scan_gap_ev": 4.103, "hse06_gap_ev": 5.034, "relaxation": {"converged": true, "steps": 9, "energy_change_ev": -0.102, "largest_force_left_ev_per_angstrom": 0.01}, "structure_from_the_learned_potential": {"cubic_cell_side_angstrom": 9.785, "positions_angstrom": {"Al": [[2.834, 7.648, 2.49], [3.95, 3.276, 1.496], [2.08, 9.322, 5.001], [8.259, 4.283, 2.408], [7.402, 1.626, 3.547], [9.366, 2.647, 8.209], [5.032, 4.792, 4.636], [5.48, 8.209, 0.402], [3.678, 8.839, 8.109]], "N": [[2.444, 5.624, 8.048], [5.657, 1.101, 4.044], [5.397, 9.546, 8.754], [6.272, 8.942, 2.06], [6.299, 5.99, 3.827], [5.482, 1.347, 6.909], [3.997, 8.474, 4.009], [4.023, 6.018, 5.594], [1.777, 7.127, 0.805], [8.202, 8.13, 4.051], [2.893, 8.142, 6.484], [2.874, 2.191, 2.611], [1.325, 3.01, 8.694], [7.013, 5.192, 1.302], [1.089, 0.91, 0.843], [7.919, 9.253, 6.927], [3.006, 0.672, 8.514]], "O": [[0.348, 9.013, 5.916], [0.214, 8.214, 8.647], [7.024, 4.94, 8.237], [3.969, 7.453, 9.178], [1.534, 3.866, 4.321], [9.0, 8.108, 1.393], [9.104, 6.004, 9.635], [8.451, 0.993, 4.762], [3.229, 4.625, 0.317], [8.407, 0.722, 2.217], [9.166, 5.501, 3.658], [8.575, 3.383, 6.896], [1.977, 6.362, 3.341], [4.594, 6.85, 1.684], [7.872, 5.834, 5.918], [6.156, 3.76, 5.8], [4.666, 4.429, 2.697], [1.67, 9.284, 3.159], [4.038, 3.129, 4.942], [0.307, 0.906, 7.936], [5.626, 8.357, 6.264], [9.528, 3.156, 1.965], [7.277, 3.295, 3.394], [6.742, 7.27, 9.434], [1.139, 6.008, 5.734], [3.907, 3.125, 7.91], [2.213, 1.29, 5.105], [3.733, 9.559, 1.796], [8.557, 2.041, 9.632], [4.726, 2.237, 0.299]], "Si": [[4.344, 7.704, 5.483], [9.362, 1.748, 1.206], [8.55, 9.291, 5.276], [2.569, 6.334, 6.489], [0.166, 7.348, 0.287], [5.013, 9.541, 3.08], [7.937, 8.818, 2.385], [5.341, 2.16, 5.439], [4.516, 1.591, 8.55], [5.68, 5.714, 2.259], [1.594, 1.343, 9.008], [7.445, 5.845, 9.562], [2.294, 0.658, 2.092], [6.224, 9.575, 7.255], [2.574, 2.603, 4.237], [2.686, 3.983, 8.535], [7.821, 6.424, 4.389], [9.517, 9.218, 7.517], [2.864, 6.295, 9.604], [7.418, 4.472, 6.723], [1.045, 5.421, 4.208]]}}, "structure_relaxed_by_dft": {"cubic_cell_side_angstrom": 9.785, "positions_angstrom": {"Al": [[2.888, 7.607, 2.472], [3.936, 3.269, 1.503], [2.08, 9.35, 5.028], [8.258, 4.268, 2.402], [7.413, 1.635, 3.552], [9.372, 2.669, 8.211], [5.031, 4.79, 4.641], [5.504, 8.224, 0.372], [3.674, 8.84, 8.108]], "N": [[2.438, 5.622, 8.038], [5.679, 1.09, 4.054], [5.386, 9.567, 8.766], [6.263, 8.913, 2.048], [6.29, 6.0, 3.821], [5.474, 1.347, 6.921], [3.998, 8.468, 3.999], [4.01, 6.015, 5.59], [1.79, 7.145, 0.786], [8.183, 8.134, 4.054], [2.897, 8.136, 6.47], [2.859, 2.182, 2.629], [1.331, 3.01, 8.722], [7.031, 5.2, 1.299], [1.096, 0.909, 0.849], [7.902, 9.282, 6.913], [3.005, 0.673, 8.498]], "O": [[0.334, 9.02, 5.929], [0.176, 8.216, 8.652], [7.037, 4.94, 8.245], [3.996, 7.434, 9.154], [1.556, 3.874, 4.338], [8.989, 8.09, 1.394], [9.118, 5.99, 9.634], [8.489, 0.993, 4.744], [3.219, 4.632, 0.307], [8.381, 0.716, 2.205], [9.164, 5.498, 3.66], [8.581, 3.388, 6.884], [1.99, 6.336, 3.31], [4.579, 6.811, 1.667], [7.858, 5.842, 5.918], [6.165, 3.755, 5.796], [4.681, 4.42, 2.693], [1.64, 9.345, 3.218], [4.05, 3.132, 4.941], [0.299, 0.906, 7.948], [5.603, 8.371, 6.258], [9.528, 3.144, 1.958], [7.284, 3.295, 3.397], [6.776, 7.287, 9.42], [1.135, 6.029, 5.716], [3.909, 3.138, 7.92], [2.248, 1.308, 5.167], [3.707, 9.542, 1.803], [8.544, 2.042, 9.624], [4.693, 2.229, 0.312]], "Si": [[4.346, 7.697, 5.469], [9.362, 1.74, 1.196], [8.55, 9.293, 5.273], [2.557, 6.349, 6.488], [0.17, 7.337, 0.287], [5.02, 9.542, 3.089], [7.931, 8.818, 2.372], [5.341, 2.151, 5.447], [4.514, 1.598, 8.547], [5.691, 5.7, 2.249], [1.597, 1.335, 9.008], [7.457, 5.855, 9.562], [2.284, 0.647, 2.115], [6.205, 9.566, 7.261], [2.576, 2.596, 4.253], [2.687, 3.983, 8.531], [7.812, 6.422, 4.389], [9.485, 9.226, 7.525], [2.878, 6.29, 9.592], [7.42, 4.476, 6.732], [1.054, 5.423, 4.2]]}}, "run_times": ["a learned potential's quench at 7 K/ps in LAMMPS, 4 melts to a run, 4 runs (400 to 403 atoms): 3,351 to 3,750 s each on 4 vCPUs (Intel Xeon).", "a learned potential's quench of 6 small cells in LAMMPS (82 atoms): 225 s on 4 vCPUs (AMD EPYC).", "r²SCAN relaxation, 6 runs (77 to 82 atoms): 11 to 77 s each on 16 vCPUs (AMD EPYC, Intel Xeon).", "r²SCAN single point, 6 runs (77 to 82 atoms): 6 to 16 s each on 16 vCPUs (AMD EPYC, Intel Xeon).", "HSE06 single point, 6 runs (77 to 82 atoms): 12 to 22 s each on 16 vCPUs (AMD EPYC, Intel Xeon)."]}